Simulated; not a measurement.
{"title": "Diffusion of Br through CsCl-type RuSi, as an interstitial", "series": ["Br in silicides, between the sites", "Light impurities in CsCl-type RuSi, between the sites"], "method": "Plane-wave PAW DFT in VASP 6.6.1, in a neutral periodic cell of the ideal crystal, of fixed size, with no spin–orbit coupling. The supercells have no spin, though PBEsol tested the guest's main structures for a moment. The learned potentials PET-OMat-S 1.0 and PET-MAD-S 1.6 proposed structures and shaped the optimiser's steps, and give none of the values. r²SCAN relaxed them with quicker settings: a coarse 2×2×2 k-mesh, a smearing of 0.2 eV, a cutoff of 400 eV, and softer PAW datasets, some with fewer semicore shells. Those also gave the guest's force constants, by central differences with the host held still. Its final energies are single points at 500 eV, with the recommended or harder datasets, on a 5×5×5 mesh in the coarse mesh's density (Harris's energy), extrapolated from a smearing of 0.1 eV to none. For those each structure was given any symmetry that it had within 0.1 Å, and stretched to those datasets' lattice, which was relaxed at 800 eV. r²SCAN+rVV10, PBEsol and RPBE gave single points at those structures on the coarse mesh, stretched to each one's own lattice (for r²SCAN+rVV10 only to first order, by the pressure), and take r²SCAN's correction for the mesh and its force constants. Each relaxed its own gases and elements.", "search": "Between them the potentials found 9 forms and tried 81 paths. r²SCAN's runs on those that could matter numbered 17 for single points, 3 for relaxations and 5 for searches for saddles. Each new saddle that converged was followed down to its ends. Twenty random cases were searched again, harder and from another seed but with the same potentials. They gave no path that was over 0.02 eV (1%) lower. The guest may push out a host atom that stays near, but the crystal has no other defect. In a real film, grain boundaries are often much faster than the lattice.", "definitions": "A migration barrier is the highest saddle of the lowest path found on which the guest can travel without end in those directions, over its lowest form. Directions are on the conventional cell's three axes. The diffusivity is a lone interstitial's, from harmonic transition-state theory for each hop found, summed over the crystal's network of them. It counts only the guest's own vibrations, and leaves out the host's, tunnelling, recrossing, expansion, melting and changes of phase. The theory fails where a barrier is under a few kT, and an error of 0.1 eV is 0.75 decades at 400 °C. The activation energy and D₀ are those of the tangent to ln D against 1/kT. The permeability is the interstitials' steady flux times a film's thickness, with 1 bar of each named gas on one side and no guest on the other. It assumes a dilute solution, surfaces in equilibrium with the gases, and that no compound of the guest forms, so under a reactive gas it's only a coefficient, to be scaled down to the guest's real activity. A relaxation volume is the defect's swelling of the crystal at a fixed shape: the rise in the cell's pressure times its volume, over the bulk modulus for an even scaling of the perfect crystal. A free crystal's can differ much where the crystal is anisotropic or its atoms shift under pressure, and a small one even in sign. The strain energy is roughly what the even swelling would release, and hasn't been taken off.", "known_errors": "We found no sound measurement for this sort of guest and host, so these values are unchecked. In tests, a still finer mesh moved barriers by up to 0.04 eV (3%) in eight cases, harder datasets at 600 eV by up to 0.01 eV (1%) in six, and a self-consistent density by as much in five. The fine mesh's own correction can be 0.2 eV (about 10%), so the path that the coarse one chose may not be quite the lowest. The cell's size wasn't tested. Relaxation volumes come from the coarse mesh, and were up to 12% off for five interstitials, and probably about 20% for copper's vacancy, though one doubtful test gave 50%. A hop that seemed to lie well under the highest had only one single point, which can miss its top.", "doubts": ["Some of these results are doubtful; see the notes after them."], "host": {"name": "CsCl-type RuSi", "structure": "CsCl type", "space_group": "Pm-3m (221)", "r²SCAN lattice constants, Å": [2.916, 2.916, 2.916], "r²SCAN bulk modulus, under a uniform stretch with no relaxation, GPa": 280, "supercell": "108 sites, about 12 Å or more from their images", "formation energy, eV per atom": {"r²SCAN": -0.64, "r²SCAN+rVV10": -0.66, "PBEsol": -0.72, "RPBE": -0.61}, "r²SCAN mean Bader charges, e": {"Ru": -0.78, "Si": 0.78}}, "traps": "In r²SCAN, the Ru vacancy binds this guest by 4.92 eV. In r²SCAN, the Si vacancy binds this guest by 5.77 eV. With vacancies in equilibrium, r²SCAN has at most about 10^-41 of the guests as interstitials at 400 °C. So a measured diffusivity would be that much lower, unless the guest moves faster with vacancies, which wasn't calculated. Such traps lower the effective diffusivity, but not the steady permeation by interstitials.", "values": {"migration barrier in all three dimensions, eV": {"static": {"r²SCAN": 1.19, "r²SCAN+rVV10": 1.18, "PBEsol": 1.07, "RPBE": 0.98}, "with zero-point energies": {"r²SCAN": 1.17, "r²SCAN+rVV10": 1.17, "PBEsol": 1.06, "RPBE": 0.97}}, "agreement": "r²SCAN, r²SCAN+rVV10, PBEsol and RPBE put the lowest static barrier from 0.98 to 1.19 eV, a spread of 18% of r²SCAN's value.", "diffusivity": {"log₁₀ D, with D in m²/s": {"100 °C": {"r²SCAN": -22.4, "r²SCAN+rVV10": -22.4, "PBEsol": -21.3, "RPBE": -20.9}, "400 °C": {"r²SCAN": -15.5, "r²SCAN+rVV10": -15.5, "PBEsol": -15.2, "RPBE": -15.0}, "800 °C": {"r²SCAN": -12.5, "r²SCAN+rVV10": -12.5, "PBEsol": -12.4, "RPBE": -12.3}}, "activation energy at 400 °C, eV": {"r²SCAN": 1.11, "r²SCAN+rVV10": 1.1, "PBEsol": 1.01, "RPBE": 0.97}, "log₁₀ D₀ at 400 °C, with D₀ in m²/s": {"r²SCAN": -7.2, "r²SCAN+rVV10": -7.2, "PBEsol": -7.7, "RPBE": -7.7}}, "log₁₀ of the permeability, in atoms m⁻¹ s⁻¹": {"under Br₂": {"100 °C": {"r²SCAN": -145.7, "r²SCAN+rVV10": -145.1, "PBEsol": -136.2, "RPBE": -135.4}, "400 °C": {"r²SCAN": -72.9, "r²SCAN+rVV10": -72.6, "PBEsol": -67.6, "RPBE": -67.2}, "800 °C": {"r²SCAN": -39.1, "r²SCAN+rVV10": -38.9, "PBEsol": -35.8, "RPBE": -35.5}}, "under HBr and H₂": {"100 °C": {"r²SCAN": -153.3, "r²SCAN+rVV10": -152.7, "PBEsol": -143.7, "RPBE": -142.3}, "400 °C": {"r²SCAN": -77.3, "r²SCAN+rVV10": -77.0, "PBEsol": -72.0, "RPBE": -71.2}, "800 °C": {"r²SCAN": -42.0, "r²SCAN+rVV10": -41.8, "PBEsol": -38.7, "RPBE": -38.2}}}}, "the lowest form, in r²SCAN": {"form": "The guest lies 1.46 Å from the nearest site, which is one of Si. Sites with no atom of their own within 0.7 Å: Si (1.5 Å from the guest), Si (1.5 Å from the guest). An atom of Si (2.2 Å from the guest) lies off the sites, or shares one. An atom of Si (2.2 Å from the guest) lies off the sites, or shares one.", "guest's nearest atoms' distances, Å": {"Si": [2.2, 2.2], "Ru": [2.45, 2.45, 2.45, 2.45]}, "guest's Bader charge, e": -0.84, "guest's Bader volume, Å³": 15.4, "quanta of the guest's vibrations, meV": [26, 26, 37], "relaxation volume, Å³": 34.4, "strain energy of the fixed cell, eV": 0.77, "atoms around the guest (x y z from it, Å)": "Si 0.00 0.00 2.20; Si 0.00 0.00 -2.20; Ru 1.73 -1.73 0.00; Ru -1.73 1.73 0.00; Ru -1.73 -1.73 0.00; Ru 1.73 1.73 0.00; Si -2.94 0.00 -1.39; Si 0.00 -2.94 -1.39; Si 0.00 -2.94 1.39; Si -2.94 0.00 1.39; Si 0.00 2.94 -1.39; Si 2.94 0.00 -1.39; Si 2.94 0.00 1.39; Si 0.00 2.94 1.39"}, "the highest saddle for travel in all three dimensions, in r²SCAN": {"on a hop in which": "an atom of Si moves 2.4 Å and the guest moves 1.55 Å", "form": "The guest is on a site of Si, 0.25 Å from its centre. An atom of Si (2.3 Å from the guest) lies off the sites, or shares one.", "guest's nearest atoms' distances, Å": {"Si": [2.3, 2.79, 2.96], "Ru": [2.48, 2.48, 2.57, 2.57, 2.79, 2.79]}, "guest's Bader charge, e": -0.5, "guest's Bader volume, Å³": 14.7, "quanta of the guest's vibrations, meV": [22, 24, 30], "relaxation volume, Å³": 34.2, "strain energy of the fixed cell, eV": 0.76, "atoms around the guest (x y z from it, Å)": "Si -0.95 2.10 0.00; Ru 1.50 -1.26 -1.51; Ru 1.50 -1.26 1.51; Ru -1.60 -1.27 1.55; Ru -1.60 -1.27 -1.55; Ru 1.47 1.79 -1.55; Ru 1.47 1.79 1.55; Si -0.07 -2.79 0.00; Si 2.94 0.28 0.00; Si -2.98 0.34 0.00; Ru -1.68 1.64 -1.95; Ru -1.68 1.64 1.95; Si -0.04 0.25 -3.05; Si -0.04 0.25 3.05"}, "path": {"about": "These hops can be repeated without end, with any steps between forms that differ by under 0.35 Å, which are taken to have no barrier and aren't listed. Energies here are r²SCAN's with the quicker settings, which can be 0.1 eV or more off, over form A, which is the lowest. A form with no energy wasn't fully relaxed in DFT, and its shape may be a learned potential's.", "forms": {"A": {"energy, eV": 0.0, "form": "The guest lies 1.46 Å from the nearest site, which is one of Si. Sites with no atom of their own within 0.7 Å: Si (1.5 Å from the guest), Si (1.5 Å from the guest). An atom of Si (2.2 Å from the guest) lies off the sites, or shares one. An atom of Si (2.2 Å from the guest) lies off the sites, or shares one.", "guest's nearest atoms' distances, Å": {"Si": [2.2, 2.2], "Ru": [2.45, 2.45, 2.45, 2.45]}}, "B": {"energy, eV": 0.02, "form": "The guest is on a site of Si, 0.13 Å from its centre. An atom of Si (2.9 Å from the guest) lies off the sites, or shares one.", "guest's nearest atoms' distances, Å": {"Ru": [2.62, 2.62, 2.66, 2.66, 2.69, 2.69, 2.7, 2.7], "Si": [2.87, 2.89, 3.02, 3.02, 3.03, 3.03, 3.06]}}, "C": {"energy, eV": null, "form": "The guest is on a site of Si, 0.14 Å from its centre. Site with no atom of its own within 0.7 Å: Si (2.8 Å from the guest). An atom of Si (2.9 Å from the guest) lies off the sites, or shares one. An atom of Si (2.9 Å from the guest) lies off the sites, or shares one.", "guest's nearest atoms' distances, Å": {"Ru": [2.65, 2.66, 2.66, 2.67, 2.69, 2.7, 2.7, 2.71], "Si": [2.87, 2.88, 2.92, 2.95, 3.02, 3.03, 3.05]}}}, "hops": [{"from": "A", "to": "B", "in which": "an atom of Si moves 2.4 Å and the guest moves 1.55 Å", "top, eV": 0.94}, {"from": "B", "to": "C", "top, eV": null, "note": "No saddle was shown to join these forms. The path is a learned potential's or a straight one, which DFT checked only by single points."}, {"from": "C", "to": "C", "top, eV": null, "note": "No saddle was shown to join these forms. The path is a learned potential's or a straight one, which DFT checked only by single points."}, {"from": "C", "to": "B", "top, eV": null, "note": "No saddle was shown to join these forms. The path is a learned potential's or a straight one, which DFT checked only by single points."}, {"from": "B", "to": "A", "in which": "an atom of Si moves 2.4 Å and the guest moves 1.55 Å", "top, eV": 0.94}]}, "notes_on_the_results": {"doubts": ["The fixed cell holds 0.77 eV of strain with the lowest interstitial, and in a larger one its energy would probably be lower by half of that or more.", "The fixed cell holds 0.76 eV of strain with the highest saddle, and in a larger one its energy would probably be lower by half of that or more.", "At a limiting saddle it's mostly the host's atoms that move, so its prefactor assumes a quantum of 20 meV for them.", "With the quicker settings, which chose the path, r²SCAN's barrier was 0.94 eV."]}, "run_times": ["a perfect crystal, relaxed in r²SCAN in VASP, 4 runs (2 atoms): 43 to 171 s each on 32 vCPUs (AMD EPYC, Intel Xeon).", "a perfect crystal, relaxed in PBEsol in VASP, 3 runs (2 atoms): 35 to 61 s each on 32 vCPUs (AMD EPYC, Intel Xeon).", "a perfect crystal, relaxed in RPBE in VASP, 3 runs (2 atoms): 33 to 104 s each on 32 vCPUs (AMD EPYC, Intel Xeon).", "a perfect crystal, relaxed in r²SCAN+rVV10 in VASP, 3 runs (2 atoms): 77 to 169 s each on 32 vCPUs (AMD EPYC, Intel Xeon).", "a reference gas, relaxed in r²SCAN in VASP, with its vibrations, 3 runs (2 atoms): 171 to 225 s each on 16 vCPUs (AMD EPYC).", "a reference gas, relaxed in PBEsol in VASP, with its vibrations, 3 runs (2 atoms): 78 to 195 s each on 16 vCPUs (AMD EPYC).", "a reference gas, relaxed in RPBE in VASP, with its vibrations, 3 runs (2 atoms): 80 to 177 s each on 16 vCPUs (AMD EPYC).", "a reference gas, relaxed in r²SCAN+rVV10 in VASP, with its vibrations, 3 runs (2 atoms): 389 to 766 s each on 16 vCPUs (AMD EPYC).", "single points in r²SCAN and r²SCAN+rVV10 in VASP, with Bader charges by critic2, and r²SCAN's levels on the fine mesh, 5 runs (108 to 109 atoms): 2,806 to 4,098 s each on 32 vCPUs (AMD EPYC, Intel Xeon).", "a PBEsol single point in VASP, on the coarse mesh, 5 runs (108 to 109 atoms): 473 to 859 s each on 16 vCPUs (AMD EPYC).", "a RPBE single point in VASP, on the coarse mesh, 5 runs (108 to 109 atoms): 700 to 1,186 s each on 16 vCPUs (AMD EPYC).", "a search for forms and paths with the learned potential PET-OMat-S 1.0, which only proposes structures (109 atoms): 592 s on 8 vCPUs (AMD EPYC).", "a search for forms and paths with the learned potential PET-MAD-S 1.6, which only proposes structures (109 atoms): 755 s on 8 vCPUs (Intel Xeon).", "the choice of the next runs, with any further paths from the learned potential PET-OMat-S 1.0, 7 runs: 2 to 36 s each on 4 vCPUs (AMD EPYC, Intel Xeon).", "a r²SCAN single point in VASP, to screen a proposed structure, 17 runs (109 atoms): 340 to 839 s each on 16 vCPUs (AMD EPYC, Intel Xeon).", "a r²SCAN relaxation in VASP, with the guest's force constants, 3 runs (109 atoms): 1,623 to 2,279 s each on 32 vCPUs (AMD EPYC, Intel Xeon).", "a r²SCAN search for a saddle in VASP, with the guest's force constants and a descent to its ends, 3 runs (109 atoms): 1,569 to 4,716 s each on 32 vCPUs (AMD EPYC, Intel Xeon).", "a r²SCAN search for a saddle in VASP, from an elastic band, with the guest's force constants and a descent to its ends, 2 runs (109 atoms): 5,806 to 10,925 s each on 32 vCPUs (AMD EPYC).", "PBEsol single points in VASP, with and without spin, 2 runs (109 atoms): 1,412 to 1,748 s each on 16 vCPUs (AMD EPYC)."]}